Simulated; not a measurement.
{"material": "Fd-3m MgAl₂O₄(110) on P-4m2 InGaSb₂(100) [zincblende (110)]", "family": "junctions of semiconductors and insulators", "design": {"substrate": "InGaSb2", "film": "MgAl2O4", "fit": 1}, "method": "One abrupt interface between two stoichiometric slabs in vacuum, at 0 K, with the film strained to the substrate. Indices are on the axes of each space group's standard setting. Each crystal was relaxed beforehand in r²SCAN+rVV10 in VASP. The learned potential PET-MAD ranked its faces and endings, and with D3 chose the arrangement, and but for magnetic metals and some other magnets set the film's thinning and inner displacements and each slab's far face, which DFT holds as they are. r²SCAN+rVV10 in our DFT code (PAW, 480 eV, dipole correction) relaxed up to 6 Å on each side of the interface, and the same atoms of each slab alone, for up to three pairs of endings. The values are those of the pair with the highest work of separation less the cost of its two cuts, which is the potential's less what the bare slabs gain in DFT. Band edges are those of the unstrained bulk crystals in HSE06, plus any spin–orbit shift from r²SCAN in VASP, lined up by the atoms' potentials in each slab's middle, and followed to the interface along any field there.", "check_against_measurements": {"summary": "The valence offsets were compared with published measurements on 103 pairs, whatever face was measured, and the conduction offsets on 40, many of them derived from measured gaps. They were 0.91 and 0.93 eV off (root mean square). Half of the valence offsets were within 0.38 eV, but 19 missed by over 1 eV, and the worst by 3.9 eV. Sorted afterwards, those with a face that is said to be made neutral by a partly filled plane, or with a warning of a field, did no better than predicting no change, and those with a gap of over 6 eV were about 1.2 eV off. The work and the dipole are unchecked. About a fifth of the library was added after this comparison: most of its magnets, ordered alloys and semimetals, every crystal of over 24 atoms, and those with Pr, Nd or a noble gas.", "properties": {"valence offset": {"bar": "missed, with a mean error in a change of 0.92 eV, against a bar of 0.35 and 1.76 for predicting no change", "least_change_taken_as_resolved": "0.95 eV"}, "conduction offset": {"bar": "missed, with a mean error in a change of 0.70 eV, against a bar of 0.35 and 1.42 for predicting no change", "least_change_taken_as_resolved": "0.95 eV"}}}, "known_limit": "Our DFT code often warns that a k-mesh, which is shifted off Γ, lacks the crystal's symmetry. For 107 bulk crystals with that warning, the HSE06 gaps were within 0.1 eV of VASP's. Its effect on the slabs is untested.", "warnings": ["Under this face, InGaSb₂'s ordered cell has planes with unlike shares of In and Ga, where a random alloy's are alike. So its bare levels and the values belong to this ordering and ending, and needn't be the alloy's.", "InGaSb₂ is a small ordered cell, which stands for a crystal whose mixed atoms are usually disordered. Its gap and band edges may differ from a random one's by a few tenths of an eV.", "Nothing tests how far the two crystals would react in time, or whether this interface could be grown. Other faces, endings or oxygen contents can give very different values."], "caution": "Some of these results are doubtful; see the notes after them.", "substrate": {"formula": "InGaSb2", "space_group": "P-4m2", "lattice_lengths_A": [4.445, 4.445, 6.388], "face": "(100)", "cells_in_the_ending": 1, "outer_planes_before_relaxing": "InSb, GaSb at 2.2 Å", "on_the_relaxed_bare_face": "each element's outermost atom lies at a depth of 0.0 Å for Sb, 0.7 Å for In and 2.4 Å for Ga", "hse06_gap_eV": 0.11, "r2scan_rvv10_gap_without_spin_orbit_coupling_eV": 0.06, "spin_orbit_coupling_included": true, "bare_ionisation_energy_eV": 4.44, "bare_electron_affinity_eV": 4.32}, "film": {"formula": "MgAl2O4", "space_group": "Fd-3m", "lattice_lengths_A": [8.062, 8.062, 8.062], "face": "(110)", "cells_in_the_ending": 1, "outer_planes_before_relaxing": "AlO, O at 0.3 Å, Mg₂Al₂O₄ at 1.6 Å, Al₂O₂ at 2.9 Å (the cut goes through a plane of Al₂O₂, and leaves it partly filled, with AlO)", "on_the_relaxed_bare_face": "each element's outermost atom lies at a depth of 0.0 Å for O, 0.4 Å for Al and 1.3 Å for Mg", "note": "The lattice lengths are the unstrained crystal's, and the bare levels the strained film's.", "hse06_gap_eV": 7.27, "r2scan_rvv10_gap_without_spin_orbit_coupling_eV": 6.22, "spin_orbit_coupling_included": false, "bare_ionisation_energy_eV": 8.17, "bare_electron_affinity_eV": 0.9}, "fit": "2 cells of MgAl₂O₄(110) on 3 of InGaSb₂(100), with [001] along [011], in 85.2 Å² and 256 atoms; the film is strained by −2.9% and −4.5% in the plane and +2.5% along its normal", "values": {"valence_offset_eV": -3.63, "conduction_offset_eV": 3.53, "work_of_separation_J_per_m2": 0.56, "shortest_distance_across_A": 2.14, "interface_dipole_eV": 0.11, "alignment": "straddling (type I), with the lower conduction edge in InGaSb₂ and the higher valence edge in InGaSb₂"}, "standard_errors": {"work_of_separation_J_per_m2": 0.02, "valence_offset_eV": 0.39, "conduction_offset_eV": 0.39, "interface_dipole_eV": 0.47, "shortest_distance_across_A": 0.11}, "definitions": {"valence_offset_eV": "The film's valence edge less the substrate's.", "conduction_offset_eV": "The film's conduction edge less the substrate's.", "work_of_separation_J_per_m2": "The energy to part the interface into two relaxed slabs, with the film still strained.", "shortest_distance_across_A": "The shortest distance between an atom of the substrate and one of the film.", "interface_dipole_eV": "How far joining raises the film's levels against the substrate's, from where a common vacuum level puts them.", "standard_errors": "Rough allowances for tied endings, a field in a slab, charge in r²SCAN's bands or a semimetal's gap on the k-mesh. They aren't statistical, and leave out the method's own error."}, "search": ["the learned potential PET-MAD, with D3's dispersion, relaxed 32 placings of 2 pairs of endings, and has a work of separation of 0.52 J/m² for this one", "InGaSb₂ ends, before relaxing and in one cell of its face, in InSb, GaSb at 2.2 Å", "MgAl₂O₄ ends, before relaxing and in one cell of its face, in AlO, O at 0.3 Å, Mg₂Al₂O₄ at 1.6 Å, Al₂O₂ at 2.9 Å (the cut goes through a plane of Al₂O₂, and leaves it partly filled, with AlO)", "InGaSb₂'s indices are on its ordered cell's axes, and its (100) is the (110) face of its parent zincblende"], "other_endings": ["in the same DFT with InGaSb₂ ending in GaSb, InSb at 2.2 Å, which ranks 0.05 J/m² behind: valence offset −4.41 eV, conduction offset +2.75 eV, dipole −0.82 eV and work of separation 0.51 J/m², with a bare ionisation energy of 4.59 eV for InGaSb₂ and O–Ga nearest across (its joined cell's furthest atom, of O, moved 1.05 Å)", "another pair of endings ties with the first, in this ranking or in the potential's alone, so its values could have come first"], "bonding": "shortest distance across 2.14 Å (O–In, the film's atom first); contacts within 1.17 times their covalent radii and 0.7 Å of both atoms' shortest: O–In 2.3 per nm² at 2.14–2.33 Å, Al–Sb 1.2 per nm² at 2.67 Å", "structure": {"cell_A": [[4.445, 6.388, 0.0], [-8.889, 6.388, 0.0], [0.0, 0.0, 56.0]], "symbols": "Ga Sb In Sb Ga Sb In Sb Ga Sb In Sb Ga Sb In Sb Ga Sb In Sb Ga Sb In Sb Ga Sb In Sb Ga Sb In Sb Ga Sb In Sb Ga Sb In Sb Ga Sb In Sb Ga Sb In Sb Ga Sb In Sb Ga Sb In Sb Ga Sb In Sb O Al O Mg Mg Al Al O O O O O O Al Al O O Mg Mg Al Al O O O O O O Al Al O O Mg Mg Al Al O O O O O O Al Al O O Mg Mg Al Al O O O O O O Al Al O O Mg Mg Al Al O O O O O O Al Al O O Mg Mg Al Al O O O O O O Al Al O O Mg Mg Al Al O O O O O Al O O Al O Mg Mg Al Al O O O O O O Al Al O O Mg Mg Al Al O O O O O O Al Al O O Mg Mg Al Al O O O O O O Al Al O O Mg Mg Al Al O O O O O O Al Al O O Mg Mg Al Al O O O O O O Al Al O O Mg Mg Al Al O O O O O O Al Al O O Mg Mg Al Al O O O O O Al O", "substrate_atoms": 60, "positions_from_the_learned_potential_A": [[-2.23, 9.15, 7.53], [-4.45, 7.95, 6.67], [-4.44, 6.47, 9.1], [-2.22, 11.12, 9.27], [-2.22, 9.58, 11.43], [-4.44, 8.1, 11.43], [-4.44, 6.39, 13.66], [-2.22, 11.07, 13.66], [-2.22, 9.58, 15.88], [-4.44, 8.1, 15.88], [-4.44, 6.39, 18.1], [-2.22, 11.07, 18.1], [-2.22, 9.58, 20.32], [-4.44, 8.1, 20.32], [-4.47, 6.4, 22.56], [-2.23, 11.07, 22.48], [-2.2, 9.48, 24.61], [-4.42, 8.09, 24.81], [-4.4, 6.23, 26.94], [-2.3, 11.23, 26.5], [-6.67, 9.15, 7.53], [-0.0, 1.56, 6.67], [0.0, 0.08, 9.1], [2.22, 4.74, 9.27], [2.22, 3.19, 11.43], [0.0, 1.71, 11.43], [0.0, 0.0, 13.66], [2.22, 4.68, 13.66], [2.22, 3.19, 15.88], [0.0, 1.71, 15.88], [0.0, 0.0, 18.1], [2.22, 4.68, 18.1], [2.22, 3.19, 20.32], [0.0, 1.71, 20.32], [0.01, 0.04, 22.57], [2.23, 4.71, 22.53], [-6.56, 9.65, 24.78], [-0.05, 2.0, 24.64], [4.23, 6.2, 26.25], [2.33, 4.43, 27.15], [-2.23, 2.76, 7.53], [-0.0, 7.95, 6.67], [0.0, 6.47, 9.1], [-2.22, 4.74, 9.27], [-2.22, 3.19, 11.43], [-0.0, 8.1, 11.43], [-0.0, 6.39, 13.66], [-2.22, 4.68, 13.66], [-2.22, 3.19, 15.88], [-0.0, 8.1, 15.88], [-0.0, 6.39, 18.1], [-2.22, 4.68, 18.1], [-2.22, 3.19, 20.32], [-0.0, 8.1, 20.32], [-0.01, 6.4, 22.58], [-2.26, 4.7, 22.55], [-2.37, 3.36, 24.88], [0.01, 8.03, 24.86], [0.01, 6.05, 26.92], [-2.3, 4.49, 27.29], [2.3, 5.82, 49.33], [2.63, 7.47, 48.98], [-0.78, 2.54, 49.08], [0.94, 5.16, 48.06], [-0.59, 8.29, 48.04], [-1.82, 3.53, 47.82], [0.3, 2.11, 47.64], [-0.76, 0.58, 47.59], [1.46, 3.41, 47.68], [1.39, 8.45, 48.18], [-0.94, 5.08, 47.87], [-0.97, 2.67, 46.43], [-2.95, 4.37, 46.64], [-6.28, 9.12, 46.47], [2.61, 7.46, 46.2], [1.51, 6.0, 46.25], [-0.8, 7.46, 46.25], [-3.46, 3.57, 44.95], [-0.24, 3.51, 44.87], [2.55, 5.07, 44.93], [0.33, 6.69, 44.94], [-0.86, 5.26, 44.94], [1.52, 8.14, 44.89], [1.62, 3.46, 44.91], [3.55, 6.7, 44.84], [-5.27, 10.61, 43.63], [1.5, 5.96, 43.63], [2.56, 7.49, 43.46], [-6.33, 9.09, 43.46], [-2.94, 4.37, 43.28], [-0.82, 2.62, 43.28], [0.95, 5.14, 42.0], [-4.71, 11.43, 42.0], [-1.88, 3.5, 42.0], [0.34, 1.9, 42.0], [3.59, 6.83, 42.0], [1.53, 3.35, 42.0], [1.61, 8.26, 42.0], [-0.93, 5.12, 42.0], [-0.82, 2.62, 40.71], [-7.39, 7.56, 40.71], [-1.88, 5.89, 40.54], [2.56, 7.49, 40.54], [1.5, 5.96, 40.36], [-5.27, 10.61, 40.36], [-7.94, 6.74, 39.08], [-0.27, 3.44, 39.08], [2.56, 5.09, 39.08], [0.34, 6.69, 39.08], [-0.85, 5.24, 39.08], [1.53, 8.14, 39.08], [1.61, 3.47, 39.08], [3.51, 6.72, 39.08], [-0.82, 7.42, 37.79], [1.5, 5.96, 37.79], [2.56, 7.49, 37.61], [-1.88, 5.89, 37.61], [-7.39, 7.56, 37.44], [-0.82, 2.62, 37.44], [0.95, 5.14, 36.15], [-0.27, 8.24, 36.15], [-1.88, 3.5, 36.15], [0.34, 1.9, 36.15], [3.59, 6.83, 36.15], [1.53, 3.35, 36.15], [1.61, 8.26, 36.15], [-0.93, 5.12, 36.15], [-0.82, 2.62, 34.87], [-2.94, 4.37, 34.87], [-1.88, 5.89, 34.69], [2.56, 7.49, 34.69], [1.5, 5.96, 34.52], [-0.82, 7.42, 34.52], [-3.5, 3.53, 33.25], [-0.25, 3.49, 33.27], [2.55, 5.08, 33.23], [0.32, 6.7, 33.25], [-0.85, 5.25, 33.27], [1.54, 8.14, 33.27], [1.62, 3.43, 33.21], [3.53, 6.7, 33.22], [-0.79, 7.45, 31.9], [1.44, 5.96, 32.01], [2.51, 7.43, 31.83], [-1.8, 5.91, 31.73], [-2.91, 4.4, 31.65], [-0.79, 2.51, 31.68], [1.01, 5.37, 30.19], [-0.46, 8.19, 30.02], [-1.8, 3.52, 30.52], [0.43, 2.32, 30.38], [3.09, 6.46, 30.17], [1.63, 3.55, 30.38], [-2.91, 2.1, 30.48], [-0.83, 4.96, 30.45], [-0.78, 2.42, 29.09], [2.32, 7.62, 29.12], [0.73, 6.93, 28.74], [-2.15, 9.01, 49.33], [-1.81, 10.66, 48.98], [-5.22, 5.74, 49.08], [-3.5, 8.36, 48.06], [-5.03, 11.48, 48.04], [-6.26, 6.72, 47.82], [-4.15, 5.3, 47.64], [-5.2, 3.77, 47.59], [-2.99, 6.6, 47.68], [-3.06, 11.64, 48.18], [-5.38, 8.27, 47.87], [-5.41, 5.87, 46.43], [-7.4, 7.57, 46.64], [-1.83, 5.92, 46.47], [-1.84, 10.65, 46.2], [-2.93, 9.19, 46.25], [-5.24, 10.65, 46.25], [-7.9, 6.76, 44.95], [-4.68, 6.7, 44.87], [-1.89, 8.26, 44.93], [-4.12, 9.89, 44.94], [-5.3, 8.46, 44.94], [-2.93, 11.34, 44.89], [-2.82, 6.66, 44.91], [-0.9, 9.9, 44.84], [-0.82, 7.42, 43.63], [-2.94, 9.16, 43.63], [-1.88, 10.68, 43.46], [-1.88, 5.89, 43.46], [-7.39, 7.56, 43.28], [-5.27, 5.82, 43.28], [-3.5, 8.34, 42.0], [-0.27, 8.24, 42.0], [-6.33, 6.69, 42.0], [-4.11, 5.09, 42.0], [-0.85, 10.03, 42.0], [-2.92, 6.54, 42.0], [-2.84, 11.46, 42.0], [-5.37, 8.31, 42.0], [-5.27, 5.82, 40.71], [-2.94, 4.37, 40.71], [-6.33, 9.09, 40.54], [-1.88, 10.68, 40.54], [-2.94, 9.16, 40.36], [-0.82, 7.42, 40.36], [-3.5, 3.55, 39.08], [-4.71, 6.64, 39.08], [-1.88, 8.29, 39.08], [-4.11, 9.88, 39.08], [-5.3, 8.43, 39.08], [-2.92, 11.34, 39.08], [-2.84, 6.66, 39.08], [-0.93, 9.91, 39.08], [-5.27, 10.61, 37.79], [-2.94, 9.16, 37.79], [-1.88, 10.68, 37.61], [-6.33, 9.09, 37.61], [-2.94, 4.37, 37.44], [-5.27, 5.82, 37.44], [-3.5, 8.34, 36.15], [-4.71, 11.43, 36.15], [-6.33, 6.69, 36.15], [-4.11, 5.09, 36.15], [-0.85, 10.03, 36.15], [-2.92, 6.54, 36.15], [-2.84, 11.46, 36.15], [-5.37, 8.31, 36.15], [-5.27, 5.82, 34.87], [-7.39, 7.56, 34.87], [-6.33, 9.09, 34.69], [-1.88, 10.68, 34.69], [-2.94, 9.16, 34.52], [-5.27, 10.61, 34.52], [-7.92, 6.79, 33.15], [-4.67, 6.68, 33.29], [-1.88, 8.28, 33.21], [-4.1, 9.89, 33.24], [-5.31, 8.44, 33.21], [-2.92, 11.36, 33.24], [-2.81, 6.68, 33.25], [-0.93, 9.91, 33.26], [-5.21, 10.64, 31.95], [-2.94, 9.17, 31.92], [-1.88, 10.66, 31.83], [-6.24, 9.14, 31.7], [-7.49, 7.54, 31.31], [-5.37, 5.86, 31.71], [-3.41, 8.26, 30.21], [-4.83, 11.22, 30.16], [-6.2, 6.72, 30.35], [-4.09, 5.24, 30.53], [-5.11, 3.76, 30.44], [-2.91, 6.49, 30.43], [-2.89, 11.46, 30.19], [-5.31, 8.28, 30.36], [-5.19, 5.85, 29.07], [-1.8, 10.54, 29.03], [-2.11, 8.82, 28.93]], "relaxed_positions_A": [[-2.23, 9.15, 7.53], [-4.45, 7.95, 6.67], [-4.44, 6.47, 9.1], [-2.22, 11.12, 9.27], [-2.22, 9.58, 11.43], [-4.44, 8.1, 11.43], [-4.44, 6.39, 13.66], [-2.22, 11.07, 13.66], [-2.22, 9.58, 15.88], [-4.44, 8.1, 15.88], [-4.44, 6.39, 18.1], [-2.22, 11.07, 18.1], [-2.22, 9.58, 20.32], [-4.44, 8.1, 20.32], [-4.47, 6.4, 22.56], [-2.23, 11.07, 22.49], [-2.2, 9.48, 24.59], [-4.42, 8.09, 24.8], [-4.43, 6.23, 26.91], [-2.34, 11.22, 26.51], [-6.67, 9.15, 7.53], [-0.0, 1.56, 6.67], [0.0, 0.08, 9.1], [2.22, 4.74, 9.27], [2.22, 3.19, 11.43], [0.0, 1.71, 11.43], [0.0, 0.0, 13.66], [2.22, 4.68, 13.66], [2.22, 3.19, 15.88], [0.0, 1.71, 15.88], [0.0, 0.0, 18.1], [2.22, 4.68, 18.1], [2.22, 3.19, 20.32], [0.0, 1.71, 20.32], [0.0, 0.04, 22.57], [2.22, 4.71, 22.52], [-6.56, 9.65, 24.73], [-0.06, 1.99, 24.67], [4.2, 6.2, 26.29], [2.3, 4.4, 27.11], [-2.23, 2.76, 7.53], [-0.0, 7.95, 6.67], [0.0, 6.47, 9.1], [-2.22, 4.74, 9.27], [-2.22, 3.19, 11.43], [0.0, 8.1, 11.43], [0.0, 6.39, 13.66], [-2.22, 4.68, 13.66], [-2.22, 3.19, 15.88], [0.0, 8.1, 15.88], [0.0, 6.39, 18.1], [-2.22, 4.68, 18.1], [-2.22, 3.19, 20.32], [0.0, 8.1, 20.32], [-0.02, 6.41, 22.58], [-2.26, 4.7, 22.55], [-2.37, 3.35, 24.86], [0.0, 8.03, 24.88], [-0.01, 6.05, 26.93], [-2.33, 4.49, 27.27], [2.3, 5.81, 49.35], [2.64, 7.46, 48.99], [-0.77, 2.54, 49.1], [0.95, 5.16, 48.08], [-0.58, 8.29, 48.05], [-1.81, 3.52, 47.84], [0.3, 2.1, 47.66], [-0.75, 0.57, 47.61], [1.46, 3.41, 47.7], [1.39, 8.44, 48.19], [-0.93, 5.08, 47.89], [-0.96, 2.67, 46.45], [-2.94, 4.37, 46.66], [-6.27, 9.11, 46.49], [2.61, 7.45, 46.22], [1.52, 5.99, 46.26], [-0.79, 7.45, 46.27], [-3.45, 3.56, 44.97], [-0.23, 3.5, 44.89], [2.56, 5.07, 44.95], [0.33, 6.69, 44.96], [-0.85, 5.26, 44.96], [1.52, 8.14, 44.91], [1.63, 3.46, 44.92], [3.55, 6.7, 44.86], [-5.26, 10.6, 43.65], [1.51, 5.96, 43.65], [2.57, 7.48, 43.48], [-6.32, 9.08, 43.48], [-2.94, 4.36, 43.3], [-0.82, 2.62, 43.3], [0.95, 5.14, 42.02], [-4.71, 11.43, 42.02], [-1.88, 3.49, 42.02], [0.34, 1.89, 42.02], [3.6, 6.83, 42.02], [1.53, 3.35, 42.02], [1.61, 8.26, 42.02], [-0.92, 5.12, 42.02], [-0.82, 2.62, 40.73], [-7.38, 7.56, 40.73], [-1.88, 5.89, 40.56], [2.57, 7.48, 40.56], [1.51, 5.96, 40.38], [-5.26, 10.61, 40.38], [-7.94, 6.74, 39.09], [-0.26, 3.44, 39.09], [2.57, 5.09, 39.09], [0.34, 6.69, 39.09], [-0.84, 5.23, 39.09], [1.53, 8.14, 39.09], [1.61, 3.47, 39.09], [3.52, 6.71, 39.09], [-0.82, 7.41, 37.81], [1.51, 5.96, 37.81], [2.57, 7.48, 37.63], [-1.88, 5.89, 37.63], [-7.38, 7.56, 37.46], [-0.82, 2.62, 37.46], [0.95, 5.14, 36.17], [-0.26, 8.23, 36.17], [-1.88, 3.49, 36.17], [0.34, 1.89, 36.17], [3.6, 6.83, 36.17], [1.53, 3.35, 36.17], [1.61, 8.26, 36.17], [-0.92, 5.12, 36.17], [-0.82, 2.62, 34.89], [-2.94, 4.36, 34.89], [-1.88, 5.89, 34.71], [2.57, 7.48, 34.71], [1.51, 5.96, 34.54], [-0.82, 7.41, 34.54], [-3.5, 3.53, 33.26], [-0.25, 3.48, 33.28], [2.56, 5.08, 33.24], [0.33, 6.7, 33.26], [-0.85, 5.25, 33.27], [1.55, 8.14, 33.28], [1.62, 3.43, 33.22], [3.54, 6.7, 33.23], [-0.78, 7.45, 31.91], [1.45, 5.96, 32.02], [2.52, 7.43, 31.84], [-1.79, 5.91, 31.73], [-2.91, 4.39, 31.65], [-0.78, 2.51, 31.67], [1.02, 5.37, 30.19], [-0.45, 8.19, 30.02], [-1.8, 3.52, 30.52], [0.44, 2.33, 30.36], [3.07, 6.44, 30.16], [1.64, 3.56, 30.39], [-2.9, 2.09, 30.49], [-0.82, 4.96, 30.45], [-0.76, 2.4, 29.07], [2.32, 7.63, 29.12], [0.73, 6.94, 28.73], [-2.14, 9.01, 49.35], [-1.81, 10.66, 48.99], [-5.22, 5.73, 49.1], [-3.5, 8.35, 48.08], [-5.03, 11.48, 48.05], [-6.26, 6.72, 47.84], [-4.14, 5.3, 47.66], [-5.2, 3.77, 47.61], [-2.98, 6.6, 47.7], [-3.05, 11.64, 48.19], [-5.38, 8.27, 47.89], [-5.41, 5.86, 46.45], [-7.39, 7.56, 46.66], [-1.82, 5.92, 46.49], [-1.83, 10.65, 46.22], [-2.93, 9.19, 46.26], [-5.24, 10.65, 46.27], [-7.9, 6.76, 44.97], [-4.67, 6.7, 44.89], [-1.89, 8.26, 44.95], [-4.11, 9.88, 44.96], [-5.3, 8.45, 44.96], [-2.92, 11.33, 44.91], [-2.82, 6.65, 44.92], [-0.89, 9.89, 44.86], [-0.82, 7.41, 43.65], [-2.94, 9.15, 43.65], [-1.88, 10.68, 43.48], [-1.88, 5.89, 43.48], [-7.38, 7.56, 43.3], [-5.26, 5.81, 43.3], [-3.49, 8.33, 42.02], [-0.26, 8.23, 42.02], [-6.32, 6.69, 42.02], [-4.1, 5.09, 42.02], [-0.84, 10.02, 42.02], [-2.91, 6.54, 42.02], [-2.83, 11.45, 42.02], [-5.37, 8.31, 42.02], [-5.26, 5.81, 40.73], [-2.94, 4.36, 40.73], [-6.32, 9.08, 40.56], [-1.88, 10.68, 40.56], [-2.94, 9.15, 40.38], [-0.82, 7.41, 40.38], [-3.49, 3.54, 39.09], [-4.71, 6.63, 39.09], [-1.88, 8.28, 39.09], [-4.1, 9.88, 39.09], [-5.29, 8.43, 39.09], [-2.91, 11.33, 39.09], [-2.83, 6.66, 39.09], [-0.92, 9.91, 39.09], [-5.26, 10.6, 37.81], [-2.94, 9.15, 37.81], [-1.88, 10.68, 37.63], [-6.32, 9.08, 37.63], [-2.94, 4.36, 37.46], [-5.26, 5.81, 37.46], [-3.49, 8.33, 36.17], [-4.71, 11.43, 36.17], [-6.32, 6.69, 36.17], [-4.1, 5.09, 36.17], [-0.84, 10.02, 36.17], [-2.91, 6.54, 36.17], [-2.83, 11.45, 36.17], [-5.37, 8.31, 36.17], [-5.26, 5.81, 34.89], [-7.38, 7.56, 34.89], [-6.32, 9.08, 34.71], [-1.88, 10.68, 34.71], [-2.94, 9.15, 34.54], [-5.26, 10.61, 34.54], [-7.91, 6.79, 33.16], [-4.66, 6.67, 33.3], [-1.87, 8.27, 33.22], [-4.09, 9.89, 33.25], [-5.31, 8.43, 33.22], [-2.92, 11.36, 33.25], [-2.81, 6.67, 33.25], [-0.93, 9.91, 33.27], [-5.21, 10.64, 31.97], [-2.94, 9.17, 31.93], [-1.88, 10.66, 31.84], [-6.23, 9.14, 31.7], [-7.48, 7.54, 31.3], [-5.36, 5.86, 31.71], [-3.41, 8.27, 30.19], [-4.83, 11.22, 30.19], [-6.19, 6.72, 30.35], [-4.09, 5.24, 30.53], [-5.11, 3.75, 30.45], [-2.91, 6.49, 30.43], [-2.89, 11.45, 30.21], [-5.31, 8.28, 30.36], [-5.19, 5.84, 29.07], [-1.8, 10.54, 29.04], [-2.09, 8.82, 28.92]], "largest_force_eV_per_A": 0.03}, "notes_on_the_results": {"warnings": ["r²SCAN inverts InGaSb₂'s bands, at least with spin–orbit coupling, so its shifts are those of its p and s levels at Γ, which were told apart once beforehand. Its edges are less sure for that.", "MgAl₂O₄'s bare levels, and so the dipole, are those of its partly filled plane, and may be far from a real surface's. So may the line-up, where the crystals hardly bond.", "The joined cell has rearranged, moving an atom of O in MgAl₂O₄ by 1.2 Å, and another search could end elsewhere."]}, "run_times": ["structure search with the learned potential PET-MAD and D3 (256 atoms): 1,120 s on 16 vCPUs (AMD EPYC).", "r²SCAN+rVV10 potentials and edges of a bulk crystal in our DFT code, 2 runs (4 to 14 atoms): 4 s each on 16 vCPUs (AMD EPYC).", "HSE06 band edges of a bulk crystal in our DFT code, 2 runs (4 to 14 atoms): 6 to 11 s each on 16 vCPUs (AMD EPYC, Intel Xeon).", "r²SCAN+rVV10 relaxation of a slab in our DFT code, 5 runs (60 to 256 atoms): 83 to 845 s each on 16 vCPUs (Intel Xeon).", "r²SCAN+rVV10 single point of a slab in our DFT code, 5 runs (60 to 256 atoms): 53 to 632 s each on 16 vCPUs (Intel Xeon)."]}